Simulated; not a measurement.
{"formula": "FrAuH3", "space_group": "I4/mmm", "property": "orbital make-up of the electronic states", "method": {"name": "r²SCAN, with Löwdin's projections of the states", "program": "our DFT code", "known_error": "In our tests on 61 crystals, our DFT code and VASP agreed within 0.05 eV on a centre and 1 point on a share nine times in ten, but another choice of orbitals often changes a share by 10 to 60% of itself, and typically moves a centre by 0.1 eV, or by 0.3 for an early metal's d and 0.7 for a metal's p."}, "notes": ["Our DFT code projects the states on free atoms' orbitals, made orthogonal by Löwdin's method, and our own script averages over energy, so counts and shares are approximate.", "A shell's centre is the mean energy of the middle 80% of its filled states, over all its element's atoms, and its marks are the means around their 10% and 90% points. Its count includes its share of the bonds, so a formally empty shell has one too.", "Energies are from the valence-band top, and states are counted down to −12 eV. A shell may have gaps between its marks, so its centre is a mean and needn't be a level. Weight in a distant band can pull a mark far out, and the centre too.", "The shares of the highest filled and the lowest empty state are means over any states that are degenerate with them. Those within 0.3 eV can differ, since a flatter band nearby can outweigh that state.", "These states are calculated without spin–orbit coupling, which would split Au 5d.", "The remaining notes are on the crystal's structure and ground state.", "Nearly all the compounds of Fr from which the hull is built are copies of like elements' compounds, so a missing competing phase is likelier than usual.", "The gap in r²SCAN is typically 20 to 30% too narrow, by our tests."], "caution": "Some of these results are doubtful; see the notes after them.", "values": {"filled_shells": {"Au 5d": {"electrons_per_atom": 9.6, "centre_eV": -2.57, "lower_mark_eV": -5.5, "upper_mark_eV": -1.3}, "H 1s": {"electrons_per_atom": 1.3, "centre_eV": -2.33, "lower_mark_eV": -6.3, "upper_mark_eV": -0.5}}, "shares_within_0.3_eV_of_the_valence_band_top_percent": {"H 1s": 42, "Au 5d": 26, "the rest": 32}, "shares_within_0.3_eV_of_the_conduction_band_bottom_percent": {"H 1s": 36, "Au 5d": 10, "the rest": 54}, "shares_of_the_highest_filled_state_percent": {"H 1s": 41, "Au 5d": 25, "the rest": 34}, "shares_of_the_lowest_empty_state_percent": {"H 1s": 26, "Au 5d": 8, "the rest": 67}}, "structure": {"cell": {"a": 6.558, "c": 9.24}, "sites": [["Fr", "4d", 0, 0.5, 0.25], ["Au", "2a", 0, 0, 0], ["Au", "2b", 0, 0, 0.5], ["H", "4e", 0, 0, 0.1784], ["H", "8h", 0.3236, 0.3236, 0]], "relaxed_in": "r²SCAN", "starting_structure": "a guess, made by putting other elements into another crystal's structure, with its cell estimated from like compounds, by learned potentials and a fit to DFT's volumes"}, "ground_state": {"method": "r²SCAN", "program": "our DFT code", "energy_above_hull_meV_per_atom": 0, "magnetic_order": "none"}, "notes_on_the_results": {"notes": ["The rest of the states lies in shells that aren't named, such as most elements' outer s, or in no orbital, as between the atoms. At the conduction-band bottom it is so large that the named shells are a poor description. Most metals' empty p shells aren't projected on, so their neighbours' counts and shares take in part of that weight."]}, "run_times": {"this_property": ["Our DFT code, r²SCAN single point with density of states (10 atoms, 6×6×6 k-mesh, 12×12×12 k-mesh for the density of states): 12 s on 16 vCPUs (Intel Xeon)."]}}